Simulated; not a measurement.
{"property": "how strain changes a point defect's energies", "host": "zircon-type ZrSiO4", "formula": "ZrSiO4", "defect": "a vacancy of O paired with a vacancy of Zr", "symbol": "v_O–v_Zr", "method": "Plane-wave PAW DFT, in a supercell of 180 sites with one k-point away from Γ, Gaussian smearing of 0.01 eV and no symmetry, at 0 K and without vibrations, dispersion or spin–orbit coupling. Each charge starts from its own lowest site, structure and spin, which a search of many sites, rebonded shapes and random moves had found in r²SCAN and HSE06, without strain and with an older build. HSE06 relaxed the atoms to 0.005 eV/Å without strain, and to 0.01 at each strain of the series. DD-r²SCAN and r²SCAN each moved the atoms again, without strain. Each method has its own lattice and elastic constants, and its cutoff's middle is 510 eV in HSE06, 570 eV in DD-r²SCAN and 570 eV in r²SCAN. DD-r²SCAN is a dielectric-dependent global hybrid on r²SCAN, whose 25.7% of exact exchange is the inverse of r²SCAN's optical permittivity. Each relaxed cell was searched for lower electronic states. A strained one starts from the unstrained structure and magnetic order, so another form may come lower under strain. Dipoles come from the stress less the perfect supercell's, averaged over the defect's own symmetry. Charged formation energies have Kumagai and Oba's correction, with r²SCAN's static permittivity and its slope in the strain. Their dipoles take the band edge's own slope, in place of the program's estimated offset.", "known_error": "Against measurements, and as a share of their mean size, HSE06 missed the volumes of 12 dopants in Si, Ge, GaAs and diamond by 20% on average, the pressure shifts of 16 levels in Si, Ge, GaAs and InP by 19%, and the traceless dipoles of 6 defects in Si and diamond by 26%, with every clear sign right. Most of those levels' shifts are largely the band's own. No other host was checked, and so no oxide or nitride.", "definitions": "Strain and stress are positive in tension. The conventional cell's a lies along x and its b in the plane of x and y, and tensors are listed as xx, yy, zz, yz, xz and xy. The elastic dipole is minus the formation energy's slope in the strain, with the atoms' chemical potentials fixed. The relaxation volume is that energy's slope in the pressure, where 1 Å³ is 6.24 meV/GPa. It's the crystal's change of volume at a fixed number of sites. An atom's listed neighbours are only its nearest, and may leave out bonds that are over about a tenth longer. So these volumes and the series leave out the new site that a vacancy's atom may take elsewhere, which its formation volume and enthalpy would include. A charged defect's values depend on where its electrons go, and have the Fermi level tied to the valence band's top unless they name the conduction band. Where a strain splits either edge, dipoles and slopes take its mean, while the series takes the highest valence state and the lowest conduction one. Under biaxial strain the crystal is a film on the named plane with a free face, and under uniaxial stress a bar along the named direction with free sides, both by linear elasticity. Slopes are for the printed orientation under each equivalent plane or direction. The series takes at each sign the one that lowers the energy most, as if the defect could turn. Each charge is oriented and turned by itself, so the difference of two charges' printed slopes needn't be a level's. The values hold only for the printed form and its copies under the host's symmetry. Any form on an unlike site or along an unlike bond wasn't strained, though it can lie close in energy and have slopes of the other sign.", "notes": ["By the search it can also take the charge -4, +2 and +3, at which it wasn't strained."], "host_crystal": {"space_group": "I4_1/amd", "a_b_c_Å": {"HSE06": [6.616, 6.616, 5.966], "DD-r²SCAN": [6.585, 6.585, 5.952], "r²SCAN": [6.623, 6.623, 5.988]}, "volume_per_atom_Å3": {"HSE06": 10.88, "DD-r²SCAN": 10.75, "r²SCAN": 10.94}, "bulk_modulus_GPa": {"HSE06": 223, "DD-r²SCAN": 238, "r²SCAN": 223}, "elastic_constants_in_HSE06_GPa": {"C11": 415, "C12": 65, "C13": 156, "C33": 491, "C44": 111, "C66": 50}, "band_gap_eV": {"HSE06": 6.49, "DD-r²SCAN": 7.79, "r²SCAN": 5.24}, "gap_under_pressure_meV_per_GPa": {"HSE06": 27.5, "DD-r²SCAN": 26.8, "r²SCAN": 27.6}, "dipole_to_add_per_unit_charge_for_the_conduction_band_in_HSE06_eV": [6.3, 6.3, 5.6, 0.0, 0.0, 0.0]}, "states": [{"charge": 0, "net_spin_μB": 0, "structure_in_HSE06": {"point_group_within_0.1_Å": "1", "in_words": "A site of Zr, which in the perfect crystal has 8 neighbours at a mean 2.20 Å, is empty, with 1 O at 1.90 Å, 3 O at 2.20 to 2.25 Å and 3 O at 2.43 to 2.52 Å from its middle. A site of O, which in the perfect crystal has 3 neighbours at a mean 2.01 Å, is empty, with 1 Zr at 2.38 Å and 1 Si at 2.50 Å from its middle. The host's other largest moves are Si by 0.88 Å, O by 0.86 Å, O by 0.75 Å and O by 0.67 Å.", "nearest_atoms_Å": ["O -1.42 -1.58 1.20", "O -1.01 2.17 0.60", "O -2.05 -0.63 2.10", "O -3.27 0.00 -0.11", "Zr 2.36 0.01 1.78", "O -1.03 -1.34 -1.81", "Si 2.97 0.00 -1.80", "O -1.01 1.32 -1.92", "O 0.44 0.03 2.25", "O 4.09 0.00 -3.14"]}, "elastic_dipole_eV": {"HSE06": [17.7, -3.3, 15.6, -0.7, 5.8, 2.4], "DD-r²SCAN": [16.6, -4.9, 14.4, -1.1, 6.1, 2.5], "r²SCAN": [15.5, -4.7, 13.4, -0.9, 5.8, 2.4]}, "relaxation_volume_Å3": {"HSE06": 6.4, "DD-r²SCAN": 5.1, "r²SCAN": 5.1}, "slopes_of_the_formation_energy": {"meV_per_%_of_biaxial_strain": {"(0 0 1)": {"HSE06": -46, "DD-r²SCAN": -25, "r²SCAN": -22}}, "meV_per_%_of_strain_under_uniaxial_stress": {"[1 0 0]": {"HSE06": -131, "DD-r²SCAN": -125, "r²SCAN": -116}, "[0 1 0]": {"HSE06": 88, "DD-r²SCAN": 101, "r²SCAN": 95}}}}, {"charge": -2, "net_spin_μB": 0, "structure_in_HSE06": {"point_group_within_0.1_Å": "m", "in_words": "A site of O, which in the perfect crystal has 3 neighbours at a mean 2.01 Å, is empty, with 1 Zr at 2.34 Å and 1 Si at 2.48 Å from its middle. A site of Zr, which in the perfect crystal has 8 neighbours at a mean 2.20 Å, is empty, with 3 O at 2.23 to 2.24 Å and 4 O at 2.43 to 2.53 Å from its middle. The host's other largest moves are Si by 0.86 Å and O by 0.77 Å.", "nearest_atoms_Å": ["O 2.19 -1.02 -0.59", "O -2.20 -0.98 -0.58", "O 0.02 -3.25 0.17", "Zr -0.01 2.24 -1.81", "O -0.01 0.32 -2.22", "Si -0.01 2.95 1.79", "O -0.04 -2.38 -2.36", "O 1.34 -1.02 1.93", "O -1.34 -1.02 1.93", "O -0.01 4.07 3.13"]}, "elastic_dipole_eV": {"HSE06": [8.5, 15.1, 22.0, -5.8, 0.0, 0.0], "DD-r²SCAN": [7.6, 14.4, 21.8, -6.2, 0.0, 0.0], "r²SCAN": [7.1, 13.4, 20.4, -5.8, 0.0, 0.0]}, "relaxation_volume_Å3": {"HSE06": 9.9, "DD-r²SCAN": 8.9, "r²SCAN": 8.9}, "relaxation_volume_with_the_Fermi_level_at_the_conduction_band_Å3": {"HSE06": 1.1, "DD-r²SCAN": 0.3, "r²SCAN": 0.1}, "slopes_of_the_formation_energy": {"meV_per_%_of_biaxial_strain": {"(0 0 1)": {"HSE06": -96, "DD-r²SCAN": -82, "r²SCAN": -74}}, "meV_per_%_of_strain_under_uniaxial_stress": {"[1 0 0]": {"HSE06": -11, "DD-r²SCAN": -4, "r²SCAN": -2}, "[0 1 0]": {"HSE06": -81, "DD-r²SCAN": -74, "r²SCAN": -68}}}}], "levels": [{"transition": "(0/-2)", "above_the_valence_band_eV": {"HSE06": 1.7, "DD-r²SCAN": 2.28, "r²SCAN": 0.78}, "growth_of_its_distance_from_the_valence_band_meV_per_GPa": {"HSE06": 11, "DD-r²SCAN": 12, "r²SCAN": 12}, "growth_of_its_distance_from_the_conduction_band_meV_per_GPa": {"HSE06": 16, "DD-r²SCAN": 15, "r²SCAN": 16}}], "agreement_of_the_methods": "Each of the defect's volumes and slopes has 3 methods. Of the 11 that aren't close to zero, they agree on every sign, and their range is a median 16% of the largest size. They agree on the order of the charges' volumes.", "series_in_HSE06": {"hydrostatic_pressure": {"volume_change_%": [-1.5, 0.0, 1.5], "pressure_GPa": [3.49, 0.0, -3.21], "band_gap_eV": [6.585, 6.493, 6.4], "charge_0": {"change_in_formation_energy_meV": [105, 0, -162], "mean_distance_from_an_empty_site_of_Zr_to_its_neighbours_Å": [2.267, 2.29, 2.314], "mean_distance_from_an_empty_site_of_O_to_its_neighbours_Å": [2.42, 2.44, 2.461]}, "charge_-2": {"change_in_formation_energy_meV": [187, 0, -235], "mean_distance_from_an_empty_site_of_O_to_its_neighbours_Å": [2.389, 2.409, 2.43], "mean_distance_from_an_empty_site_of_Zr_to_its_neighbours_Å": [2.362, 2.386, 2.41]}, "(0/-2)_above_the_valence_band_eV": [1.741, 1.7, 1.663]}, "biaxial_strain_on_(0 0 1)": {"strain_%": [-2.0, -1.0, 0.0, 1.0, 2.0], "stress_GPa": [-8.5, -4.03, 0.0, 3.61, 6.8], "volume_change_per_unit_strain": 1.37, "band_gap_eV": [6.677, 6.583, 6.493, 6.401, 6.307], "rise_of_the_valence_top_beyond_its_mean_slope_meV": [0, 2, 0, 2, 7], "charge_0": {"change_in_formation_energy_meV": [-65, 8, 0, -82, -236], "mean_distance_from_an_empty_site_of_Zr_to_its_neighbours_Å": [2.269, 2.28, 2.29, 2.3, 2.308], "mean_distance_from_an_empty_site_of_O_to_its_neighbours_Å": [2.421, 2.431, 2.44, 2.447, 2.454]}, "charge_-2": {"change_in_formation_energy_meV": [57, 60, 0, -130, -314], "mean_distance_from_an_empty_site_of_O_to_its_neighbours_Å": [2.397, 2.404, 2.409, 2.412, 2.412], "mean_distance_from_an_empty_site_of_Zr_to_its_neighbours_Å": [2.358, 2.372, 2.386, 2.399, 2.412]}, "(0/-2)_above_the_valence_band_eV": [1.761, 1.726, 1.7, 1.676, 1.661]}, "uniaxial_stress_along_[1 0 0]_unless_another_is_named": {"strain_%": [-1.0, 0.0, 1.0], "stress_GPa": [-3.79, 0.0, 3.49], "volume_change_per_unit_strain": 0.65, "band_gap_eV": [6.536, 6.493, 6.449], "charge_0": {"direction": ["[0 1 0]", null, "[1 0 0]"], "change_in_formation_energy_meV": [-106, 0, -153], "mean_distance_from_an_empty_site_of_Zr_to_its_neighbours_Å": [2.285, 2.29, 2.295], "mean_distance_from_an_empty_site_of_O_to_its_neighbours_Å": [2.454, 2.44, 2.46]}, "charge_-2": {"direction": ["[1 0 0]", null, "[0 1 0]"], "change_in_formation_energy_meV": [-6, 0, -99], "mean_distance_from_an_empty_site_of_O_to_its_neighbours_Å": [2.424, 2.409, 2.426], "mean_distance_from_an_empty_site_of_Zr_to_its_neighbours_Å": [2.377, 2.386, 2.39]}, "(0/-2)_above_the_valence_band_eV": [1.75, 1.7, 1.726]}}, "run_times": ["HSE06 relaxation and search for lower states of the perfect supercell, in the DFT code (180 atoms): 40 s on one H100.", "HSE06 relaxation and search for lower states, in the DFT code, 2 runs (178 atoms): 37 to 42 s each on one H100.", "HSE06 relaxations and searches for lower states under strain of the perfect supercell, in the DFT code, 4 runs (180 atoms): 57 to 122 s each on one H200.", "HSE06 relaxations and searches for lower states under strain, in the DFT code, 2 runs (178 atoms): 233 to 245 s each on one H100.", "DD-r²SCAN relaxation and search for lower states of the perfect supercell, in the DFT code (180 atoms): 60 s on one H100.", "DD-r²SCAN relaxation and search for lower states, in the DFT code, 2 runs (178 atoms): 51 to 52 s each on one H100.", "r²SCAN relaxation and search for lower states of the perfect supercell, in the DFT code (180 atoms): 416 s on 8 vCPUs (AMD EPYC).", "r²SCAN relaxation and search for lower states, in the DFT code, 2 runs (178 atoms): 310 to 500 s each on 8 vCPUs (AMD EPYC, Intel Xeon)."]}